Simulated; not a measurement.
{"property": "nucleation of a metal on a surface: a small cluster, flat against heaped", "metal": "In", "atoms": 2, "substrate": "bare Si(100), with buckled dimers (p(2×2))", "series": ["In clusters on bare Si(100), with buckled dimers (p(2×2)), by the number of atoms", "Clusters of 2 atoms on bare Si(100), with buckled dimers (p(2×2)), by the metal", "Clusters of 2 In atoms, by the substrate"], "slab": "The slab was cut from the bulk crystal, with 7 atomic layers and an H-capped back. The lowest 2 layers and their H are held. Its cell has 72 atoms. The p(2×2) buckling stands in for the real face's closely related c(4×2).", "method": "Plane-wave PAW DFT, with a dipole correction, a 2×2 k-mesh shifted off Γ and 0.03 eV of Gaussian smearing, from which the energies are extrapolated to none. r²SCAN+rVV10 (cutoff 510 eV) chose the structures. PBEsol (510 eV) and rev-vdW-DF2 (510 eV) relaxed those again wherever they give a value, with no wider search. All are on r²SCAN+rVV10's lattice. HSE06+D3(BJ) (510 eV) gives single points on r²SCAN+rVV10's structures. In the DFT code each final energy had a search for lower electronic states with collinear spins, which doesn't try every magnetic order. There is no spin–orbit, zero-point or thermal term, and no vibrations were calculated. The free atom is in each method's lowest state, which needn't be the real atom's.", "search": "The learned potentials PET-MAD-S v1.6.0 and PET-OMat-S v1.0.0 (with D3) and a third one relaxed 350 random, grown and altered starts, and any that split or came within 4.3 Å of its periodic image was dropped. r²SCAN+rVV10 at 450 eV on a 1×1 k-mesh shifted off Γ began to relax 8 of their low structures, and went on with 3, of which 2 had the full settings. A potential also chose some of the relaxations' steps, but every structure here ends on DFT's own forces (at most 0.06 eV/Å, or 0.08 in the other relaxed methods). In rev-vdW-DF2 the lone adatom is a lower one, at another site or spin than the one that is printed, from a separate search for its diffusion in the same cell. The clusters had no such search, so that is left out of the agreement on the binding's sign.", "definitions": "A cluster is heaped if an atom sits on top of others, or stands over 1.2 Å above one and clearly further from the slab, so an upright one counts. Any other is called flat, and can be tilted, puckered or even three-dimensional. Either may be a saddle. One under which a bond of the slab has parted counts apart, as reacted. Reactions, alloying and defects weren't searched for. But for their difference, the energies are of the lower of flat and heaped, and a positive binding is a gain.", "known_errors": "This method missed our own marks against measurements. In r²SCAN+rVV10, dimers' binding on metals had a median error of 47% (0.09 eV; always guessing the measured median gives 34%), too strong in 6 of 14, with the right sign in 10 of 11 changes over 0.1 eV. Lone atoms' binding, nearly all on metals, had a median error of 26% (0.53 eV; always guessing the measured median gives 15%), too strong in 21 of 26, with the right sign in 48 of 62 changes over 0.1 eV. Whether the flat cluster of six is the lower gave the observed wetting in 50 of 59 pairs, and wrongly said 'wets' in 9 and 'does not wet' in 0, while guessing that metals alone are wetted gets 50. No nitride, silica or passivated face was among these. A search of twice the effort from another seed, on 25 random pairs of this sort, ended over 0.1 eV lower for 8 of 129 structures and as much higher for 1 (by at most 1.2 eV, or 11% of that one's binding against free atoms). It found 6 forms that the first hadn't, and missed 3. With a denser mesh (and a metal one layer thicker) or a wider sheet, the binding per atom of 12 clusters of four against free atoms moved by at most 0.09 eV (2%). Heaped less flat moved by at most 0.11 eV (10% of its mean size), but for one case whose new search missed the lowest heap, by 2.0 eV.", "doubts": ["Some of these results are doubtful; see the notes after them."], "energies_eV": {"binding per atom, against lone adatoms": {"r²SCAN+rVV10": 0.42, "PBEsol": 0.01, "rev-vdW-DF2": 0.05, "HSE06+D3(BJ)": 0.39}, "binding of the last atom, against a lone adatom": {"r²SCAN+rVV10": 0.85, "PBEsol": 0.02, "rev-vdW-DF2": 0.1, "HSE06+D3(BJ)": 0.78}, "binding per atom, against free atoms": {"r²SCAN+rVV10": 3.18, "PBEsol": 2.89, "rev-vdW-DF2": 2.63, "HSE06+D3(BJ)": 3.08}}, "agreement_on_the_sign": {"binding per atom, against lone adatoms": "too close to tell, as a value is within 0.04 eV of zero"}, "forms_not_found": {"heaped": "The potentials' search gave no heaped structure, so DFT tried none."}, "structures_in_r²SCAN+rVV10": {"surface_cell_ang": [[10.87, 0.0], [0.0, 10.87]], "flat": {"shape": "a line", "raised_atoms": 0, "distances_between_neighbours_ang": [2.87], "each_atom's_nearest_in_the_slab_ang": ["Si 2.66, Si 2.66, Si 2.97", "Si 2.66, Si 2.66, Si 2.97"], "heights_over_the_clean_slab's_highest_atom_but_H_ang": [1.25, 1.25], "largest_move_of_a_slab_atom_but_H_ang": 0.56, "bader_charge_e": 0.65, "atoms'_Hirshfeld_moments_muB": [0.0, 0.0], "moment_of_the_cell_muB": 0.0, "highest_filled_and_lowest_empty_level_on_the_mesh_from_the_vacuum_eV": [-4.57, -3.7], "binding_within_the_cluster_lifted_off_and_frozen_eV": 1.38, "binding_of_that_frozen_cluster_to_the_slab_eV": 4.99, "distance_to_its_periodic_image_ang": 9.1, "atoms_from_its_middle_ang": ["In 1.02 -1.02 0.00", "In -1.02 1.02 0.00"], "nearest_slab_atoms_ang": ["Si -0.56 3.17 -1.50", "Si 0.56 -3.17 -1.50", "Si 3.17 -0.56 -1.50", "Si -3.17 0.56 -1.50", "Si 1.45 -1.45 -2.91", "Si -1.45 1.45 -2.91"]}}, "states_in_HSE06+D3(BJ)": {"flat": {"moment_of_the_cell_muB": 0.0, "highest_filled_and_lowest_empty_level_on_the_mesh_from_the_vacuum_eV": [-4.64, -3.49]}, "clean slab": {"band_edges_from_the_vacuum_on_a_2x2_mesh_through_Gamma_eV": [-5.52, -4.79]}}, "lone_adatom": {"binding_against_the_free_atom_eV": {"r²SCAN+rVV10": 2.76, "PBEsol": 2.89, "rev-vdW-DF2": 2.58, "HSE06+D3(BJ)": 2.68}, "in_r²SCAN+rVV10": {"each_atom's_nearest_in_the_slab_ang": ["Si 2.72, Si 2.74, Si 3.05"], "heights_over_the_clean_slab's_highest_atom_but_H_ang": [1.41], "largest_move_of_a_slab_atom_but_H_ang": 0.42, "bader_charge_e": 0.44, "atoms'_Hirshfeld_moments_muB": [0.0], "moment_of_the_cell_muB": 1.0, "highest_filled_and_lowest_empty_level_on_the_mesh_from_the_vacuum_eV": [-4.73, -4.32]}}, "free_atom's_unpaired_electrons": {"r²SCAN+rVV10": 1.0, "PBEsol": 1.0, "rev-vdW-DF2": 1.0, "HSE06+D3(BJ)": 1.0}, "clean_slab_in_r²SCAN+rVV10": {"band_edges_from_the_vacuum_on_a_2x2_mesh_through_Gamma_eV": [-5.36, -4.98]}, "notes_on_the_results": {"doubts": ["The program questioned the state or energy of the lone adatom in HSE06+D3(BJ) (dispersion_reference_change) and the clean slab in HSE06+D3(BJ) (dispersion_reference_change)."]}, "run_times": ["relaxations with a learned potential, and not DFT, 5 runs (73 to 74 atoms): 1 to 9 s each on one shared H100.", "search for a cluster's structures on the learned potential PET-MAD-S v1.6.0, 2 runs (73 to 74 atoms): 126 to 425 s each on 8 vCPUs (AMD EPYC, Intel Xeon).", "search for a cluster's structures on the learned potential PET-OMat-S v1.0.0, 2 runs (73 to 74 atoms): 162 to 177 s each on 8 vCPUs (AMD EPYC).", "r²SCAN+rVV10 points of a first look at a cluster, in the DFT code, 8 runs (73 to 74 atoms): 56 to 124 s each on 8 vCPUs (AMD EPYC, AMD EPYC 9755, Intel Xeon).", "r²SCAN+rVV10 points of a first look at a cluster (first steps chosen on PET-MAD-S v1.6.0, corrected to them), in the DFT code, 2 runs (73 to 74 atoms): 76 to 99 s each on 8 vCPUs (AMD EPYC 9755).", "r²SCAN+rVV10 points of a first look at a cluster (first steps chosen on PET-OMat-S v1.0.0, corrected to them), in the DFT code, 6 runs (73 to 74 atoms): 74 to 111 s each on 8 vCPUs (AMD EPYC, AMD EPYC 9755, Intel Xeon).", "r²SCAN+rVV10 points that relax a cluster (first steps chosen on PET-OMat-S v1.0.0, corrected to them), in the DFT code, 3 runs (73 to 74 atoms): 41 to 346 s each on 8 vCPUs (AMD EPYC, Intel Xeon).", "r²SCAN+rVV10 points that relax a cluster, with the search for lower states (first steps chosen on PET-OMat-S v1.0.0, corrected to them), in the DFT code (74 atoms): 1,004 s on 16 vCPUs (AMD EPYC).", "r²SCAN+rVV10 points that relax a cluster, with the search for lower states, in the DFT code, 3 runs (73 to 74 atoms): 119 to 327 s each on 16 vCPUs (AMD EPYC, Intel Xeon).", "PBEsol points that relax a cluster, with the search for lower states (first steps chosen on PET-OMat-S v1.0.0, corrected to them), in the DFT code (74 atoms): 199 s on 16 vCPUs (Intel Xeon).", "rev-vdW-DF2 points that relax a cluster, with the search for lower states (first steps chosen on PET-OMat-S v1.0.0, corrected to them), in the DFT code (74 atoms): 291 s on 16 vCPUs (AMD EPYC).", "HSE06+D3(BJ) single point of a cluster on its slab, with the search for lower states, in the DFT code, 2 runs (73 to 74 atoms): 24 to 42 s each on one H100.", "r²SCAN+rVV10 single points of a cluster lifted off its slab, with the search for lower states, in the DFT code (2 atoms): 338 s on 8 vCPUs (AMD EPYC 9755).", "r²SCAN+rVV10 relaxation of a clean slab (72 atoms): 71 s on 16 vCPUs (AMD EPYC).", "test of whether clusters break a slab's bonds, on the learned potential PET-MAD-S v1.6.0 (76 atoms): 102 s on 4 vCPUs (AMD EPYC).", "test of whether clusters break a slab's bonds, on the learned potential PET-OMat-S v1.0.0 (76 atoms): 78 s on 4 vCPUs (AMD EPYC).", "drawing of a cluster's random starts, 14 runs (73 to 78 atoms): 3 to 6 s each on 4 vCPUs (AMD EPYC, Intel Xeon).", "r²SCAN+rVV10 points that relax a cluster, in the DFT code, 2 runs (73 atoms): 36 to 111 s each on 8 vCPUs (AMD EPYC, Intel Xeon).", "r²SCAN+rVV10 points that relax a cluster (first steps chosen on PET-MAD-S v1.6.0, corrected to them), in the DFT code (73 atoms): 101 s on 8 vCPUs (AMD EPYC).", "PBEsol relaxation of a clean slab, 2 runs (72 atoms): 16 to 53 s each on 16 vCPUs (AMD EPYC).", "PBEsol points that relax a cluster, with the search for lower states, in the DFT code (73 atoms): 79 s on 16 vCPUs (AMD EPYC).", "rev-vdW-DF2 relaxation of a clean slab, 2 runs (72 atoms): 32 to 65 s each on 16 vCPUs (AMD EPYC).", "rev-vdW-DF2 points that relax a cluster, with the search for lower states, in the DFT code (73 atoms): 79 s on 16 vCPUs (AMD EPYC).", "r²SCAN+rVV10 single point of a clean slab, with the search for lower states, in the DFT code (72 atoms): 67 s on 16 vCPUs (AMD EPYC).", "r²SCAN+rVV10 states of a free atom in the DFT code (1 atoms): 201 s on 8 vCPUs (AMD EPYC).", "r²SCAN+rVV10 single point of a clean slab, for its band edges, in the DFT code (72 atoms): 10 s on one H200.", "PBEsol single point of a clean slab, with the search for lower states, in the DFT code (72 atoms): 50 s on 16 vCPUs (AMD EPYC).", "PBEsol states of a free atom in the DFT code (1 atoms): 118 s on 8 vCPUs (AMD EPYC).", "rev-vdW-DF2 single point of a clean slab, with the search for lower states, in the DFT code (72 atoms): 58 s on 16 vCPUs (AMD EPYC).", "rev-vdW-DF2 states of a free atom in the DFT code (1 atoms): 142 s on 8 vCPUs (AMD EPYC).", "HSE06+D3(BJ) single point of a clean slab, with the search for lower states, in the DFT code (72 atoms): 29 s on one H100.", "HSE06+D3(BJ) states of a free atom in the DFT code (1 atoms): 234 s on 8 vCPUs (AMD EPYC).", "HSE06+D3(BJ) single point of a clean slab, for its band edges, in the DFT code (72 atoms): 12 s on one H200."]}